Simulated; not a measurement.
{"formula": "SrNiC", "space_group": "P4/nmm", "property": "Bader charges", "method": {"name": "r²SCAN+rVV10, with Bader's analysis of the density", "program": "our DFT code", "known_error": "In our tests on over 100 crystals, our DFT code's and VASP's mean charges of an element differed by 0.01 e in the median, and by about 0.3 e at most, in perchlorates, where our DFT code's match a calculation with all the electrons."}, "notes": ["A Bader charge is not an oxidation state: in a salt it's usually smaller, and in an alloy it also counts how the atoms share the space.", "Our own script averages the atoms' charges, and gives any maximum of the density on a bond between two like atoms of a non-metal or metalloid to those atoms.", "Electrons between the atoms, as in an electride, count as an atom's unless the density has a maximum there."], "values": {"mean_charges_e": {"Sr": 1.07, "Ni": 0.39, "C": -1.33}, "mean_basin_volumes_Å3": {"Sr": 24.7, "Ni": 9.9, "C": 15.4}, "electrons_outside_the_atoms_per_formula_unit": 0.14}, "structure": {"origin_choice": 2, "cell": {"a": 3.472, "c": 8.769}, "sites": [["Sr", "2c", 0.25, 0.25, 0.287], ["Ni", "2a", 0.75, 0.25, 0], ["C", "2c", 0.25, 0.25, 0.8905]], "relaxed_in": "r²SCAN+rVV10", "starting_structure": "a guess, made by putting other elements into a known structure and scaling its cell"}, "ground_state": {"method": "r²SCAN+rVV10", "program": "our DFT code", "energy_above_hull_meV_per_atom": 248, "magnetic_order": "none"}, "notes_on_the_results": {"notes": ["The density has maxima away from the nuclei, whose 0.14 electrons per formula unit belong to no atom.", "The basins leave out 5% of the cell, where the density is under 0.001 electrons per bohr³ or belongs to no atom."]}, "run_times": {"this_property": ["Our DFT code, r²SCAN+rVV10 single point with Bader charges (6 atoms, 784 k-points): 19 s on 4 vCPUs (AMD EPYC)."]}}